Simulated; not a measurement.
{"formula": "HfNi4", "space_group": "P4/mmm", "property": "magnetic ground state among collinear orders", "method": {"name": "r²SCAN", "program": "dft", "known_error": "On metals of V to Ni other than oxides and halides in our tests, it told rightly whether a magnet has a net moment or is an antiferromagnet in 82 of 96, made strong magnets' net moments 14% too large on average, and gave moments to 13 of 22 that have no magnetic order. Its competing phases and elements may have used any of our builds. Put on one zero, their energies agreed within 0.13 meV per atom in nine of ten, but about one magnetic run in fifty ended in another state."}, "notes": ["The moments are spins alone, and a site's is that within a sphere whose radius is about 0.4 of its atom's shortest bond.", "A label such as Hf1 counts that element's sites, in the structure's order.", "The values with spin–orbit coupling rest on a further run, with no atom moved and the spins started along c. All the others leave it out.", "Moments that are too large can reverse the polarisation's sign, as they do in iron.", "In our tests r²SCAN made most magnetic metals' net moments too large, a few by over half. A weak moment can be several times too large, and even a large one may not be real."], "caution": "Some of these results are doubtful; see the notes after them.", "values": {"magnetic_order": "ferromagnetic", "kind_of_order_is_decided_in_this_method": false, "net_moment_μB_per_formula_unit": 0.76, "magnetisation_T": 0.15, "site_moments_μB": {"Hf1": -0.03, "Ni1": 1.0, "Ni2": 0.81, "Ni6": 0.42}, "spin_polarisation_at_fermi_level_percent": -80, "with_spin_orbit": {"sizes_of_spin_moments_μB": {"Ni": {"from": 0.0, "to": 0.99}}, "net_spin_moment_μB_per_formula_unit": 0.76}, "without_it_on_the_same_k_points": {"sizes_of_spin_moments_μB": {"Ni": {"from": 0.0, "to": 1.0}}, "net_spin_moment_μB_per_formula_unit": 0.76}, "list_of_orders": [{"order": "spins opposed in none of the Ni1–Ni2 pairs at 2.59 Å, none of the Ni1–Ni1 pairs at 3.67 Å and all of the Ni6–Ni6 pairs at 14.88 Å", "energy_meV_per_magnetic_atom": -1.0}, {"order": "parallel spins", "energy_meV_per_magnetic_atom": 0}, {"order": "spins opposed in half of the Ni1–Ni2 pairs at 2.59 Å and all of the Ni1–Ni1 pairs at 3.67 Å (0.2 to 1.1 μB on only 1/3 of the Ni)", "energy_meV_per_magnetic_atom": 90}]}, "structure": {"cell": {"a": 3.668, "c": 18.139}, "sites": [["Hf", "2g", 0, 0, 0.1911], ["Hf", "2g", 0, 0, 0.3973], ["Ni", "1a", 0, 0, 0], ["Ni", "1c", 0.5, 0.5, 0], ["Ni", "2e", 0, 0.5, 0.5], ["Ni", "2h", 0.5, 0.5, 0.1945], ["Ni", "2h", 0.5, 0.5, 0.3983], ["Ni", "4i", 0, 0.5, 0.0899], ["Ni", "4i", 0, 0.5, 0.2957]], "relaxed_in": "r²SCAN", "starting_structure": "a guess, made by putting other elements into another crystal's structure, and relaxing or resizing it with learned potentials"}, "ground_state": {"method": "r²SCAN", "program": "dft", "energy_above_hull_meV_per_atom": 45}, "notes_on_the_results": {"notes": ["By their coarse meshes of k-points, the list's energies can be several meV off.", "The polarisation is averaged over about 0.1 eV, and is negative since it favours the minority spin.", "The magnetic order is undecided, since the lowest states are too close to rank with confidence. One of them has opposed spins and no net moment, and the values are for another.", "No state is clearly lower than this one, of those found from 29 collinear starts. The list's distances and energies, per magnetic atom, are from rougher runs with fewer k-points, on the structure relaxed from parallel spins. With the full k-points, and relaxed only where that promised a gain, the best other state lies 0.9 meV per magnetic atom lower. That is so slight that parallel spins are shown by convention. The list leaves out further states, from +101 up. The atoms that count as magnetic here are 1/8 of the Ni."]}}